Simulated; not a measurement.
{"title": "Ordered monolayers of R–COOH (R = 1H,1H,2H,2H-perfluorohexyl) on bare monoclinic HfO₂(001)", "method": "Plane-wave PAW DFT in VASP 6.6.1, at 0 K with no vibrations. rev-vdW-DF2 relaxed the structures, and r²SCAN+rVV10, optB88-vdW and BEEF-vdW are single points on those. The three vdW-DFs use VASP's recommended PAW datasets at 500 eV, and r²SCAN+rVV10 harder ones at 600 eV. The single points have real-space projectors, a dipole correction and on a metal a finer mesh of k-points than the relaxations. Smearing is Gaussian, of 0.15 eV on a metal and otherwise 0.03, and energies are extrapolated to none. At each density, rigid molecules with extended chains were packed from random starts, the learned potential PET-MAD-S with D3 relaxed and varied the best of those, and DFT relaxed the lowest few. The free molecule is the lowest of up to four conformers, with its chain extended. A second search on the potential began from the lowest arrangements of the heads and their protons that it had found with ethyl tails.", "known_errors": "This kind of calculation missed our marks against measured monolayers, each of which was compared at its measured density, or else at the one with the lowest energy per molecule. For 33 layers the change of work function was off by 0.5 to 0.6 eV (69 to 87%, by the functional), mostly too negative, which is about as poor as guessing one value. Only 8 of those were measured from a clean face, and there rev-vdW-DF2 was off by 0.4 eV (56%). The tilts of 22 were off by 23° (109%), mostly too large. The thicknesses of 13 were off by 18%, and the densities of 18 by 19%, both mostly too small. The energies are unchecked. A second, harder search of 55 random layers found a packing over 0.1 eV lower for 3 of them, by up to 0.3 eV (16%). It moved their changes of work function, which depend strongly on the packing, by about 0.14 eV (12%) on average, and by up to 1.6 eV. Finer k-points moved 16 layers' energies by at most 0.02 eV (0.3% on average). The layer is a perfect crystal with at most three molecules in its cell, on a flat face. So small a cell can space the heads unevenly, which overstates a layer's crowding. A real layer has disordered chains, domains and pinholes, and may rebuild the face, as thiolates do on Cu, Ag and Au by binding adatoms. The search started from the stated form of the head, with acidic protons free to move, so another form may be lower. No barrier to forming the layer, or to its falling apart, was calculated. The energies leave out the entropy that a gas loses on binding, and any solvent, so they don't by themselves say which density forms. ", "face": {"name": "bare monoclinic HfO₂(001)", "made": "The slab was cut from the bulk crystal, with 4 trilayers, of which the lowest is held. Its back is bare and relaxed. It keeps the lattice constants of r²SCAN+rVV10, and was relaxed again in each layer's own cell.", "reference": "In some cells the clean face takes another form, which in rev-vdW-DF2 lowers its energy by 0.26 eV per nm², and changes its work function by +0.32 eV. The energies and changes of work function all count from that form, whose gain per area and vacuum level are from runs in one such cell."}, "molecule": {"formula": "C₇H₅F₉O₂", "smiles": "OC(=O)CCC(F)(F)C(F)(F)C(F)(F)C(F)(F)F", "R": "1H,1H,2H,2H-perfluorohexyl"}, "equation": "R–COOH → RCOO* + H*", "notation": "* marks what is on the face, and a negative energy is downhill from the clean face and the gas. The H* is on one of the face's anions. A tilt is from the face's normal, and the thickness runs from the clean face's highest atom to each molecule's highest, both other than H, and is averaged over the cell's molecules. The change of work function is that of the vacuum level over the face, against that under the slab. It leaves out band bending.", "layers": [{"molecules_per_nm²": 3.79, "area_per_molecule_Å²": 26.4, "molecules_in_the_cell": 1, "k_points": "3×3", "energy_of_the_equation_per_molecule_eV": {"rev-vdW-DF2": -2.73, "r²SCAN+rVV10": -3.11, "optB88-vdW": -3.14, "BEEF-vdW": -2.24}, "energy_per_area_in_rev-vdW-DF2_eV_per_nm²": -10.4, "change_of_work_function_eV": {"rev-vdW-DF2": -0.36, "r²SCAN+rVV10": -0.39, "optB88-vdW": -0.35, "BEEF-vdW": -0.29}, "tilt_of_each_tail_degrees": [24], "thickness_Å": 9.3, "gauche_bonds_within_the_cell's_tails": 0, "each_molecule's_bonds_to_the_face_Å": ["O–Hf 2.25, O–Hf 2.31, O–Hf 2.46"], "packings_relaxed_with_the_potential": 216, "DFT's_other_packings_above_it_eV_per_molecule": [0.04, 0.09, 0.13], "notes_on_the_results": {"doubts": ["One of the face's O has moved by 0.8 Å under the layer, and the values include that change of the face."]}}, {"molecules_per_nm²": 2.53, "area_per_molecule_Å²": 39.6, "molecules_in_the_cell": 2, "k_points": "2×3", "energy_of_the_equation_per_molecule_eV": {"rev-vdW-DF2": -2.99, "r²SCAN+rVV10": -3.37, "optB88-vdW": -3.39, "BEEF-vdW": -2.59}, "energy_per_area_in_rev-vdW-DF2_eV_per_nm²": -7.5, "change_of_work_function_eV": {"rev-vdW-DF2": -1.62, "r²SCAN+rVV10": -1.65, "optB88-vdW": -1.63, "BEEF-vdW": -1.57}, "tilt_of_each_tail_degrees": [48, 74], "thickness_Å": 7.0, "gauche_bonds_within_the_cell's_tails": 0, "each_molecule's_bonds_to_the_face_Å": ["O–Hf 2.13, O–Hf 2.24", "O–Hf 2.07, O–Hf 2.27"], "packings_relaxed_with_the_potential": 410, "DFT's_other_packings_above_it_eV_per_molecule": [0.03, 0.11, 0.19, 0.34], "notes_on_the_results": {"doubts": ["One of the face's O has moved by 2.1 Å under the layer, and the values include that change of the face."]}}, {"molecules_per_nm²": 1.9, "area_per_molecule_Å²": 52.8, "molecules_in_the_cell": 1, "k_points": "2×3", "energy_of_the_equation_per_molecule_eV": {"rev-vdW-DF2": -3.16, "r²SCAN+rVV10": -3.54, "optB88-vdW": -3.57, "BEEF-vdW": -2.8}, "energy_per_area_in_rev-vdW-DF2_eV_per_nm²": -6.0, "change_of_work_function_eV": {"rev-vdW-DF2": -0.57, "r²SCAN+rVV10": -0.57, "optB88-vdW": -0.57, "BEEF-vdW": -0.53}, "tilt_of_each_tail_degrees": [73], "thickness_Å": 5.4, "gauche_bonds_within_the_cell's_tails": 0, "each_molecule's_bonds_to_the_face_Å": ["O–Hf 2.06, O–Hf 2.29"], "packings_relaxed_with_the_potential": 238, "DFT's_other_packings_above_it_eV_per_molecule": [0.08, 0.43], "notes_on_the_results": {"doubts": ["One of the face's O has moved by 1.9 Å under the layer, and the values include that change of the face."]}}], "between_the_densities": {"molecules_per_nm²_with_the_lowest_energy_per_molecule": {"rev-vdW-DF2": 1.9, "r²SCAN+rVV10": 1.9, "optB88-vdW": 1.9, "BEEF-vdW": 1.9}, "one_density_is_within_0.05_eV_of_the_lowest_in_every_method": true, "energy_of_each_added_molecule_eV": {"from 1.90 to 2.53 per nm²": {"rev-vdW-DF2": -2.5, "r²SCAN+rVV10": -2.9, "optB88-vdW": -2.8, "BEEF-vdW": -2.0}, "from 2.53 to 3.79 per nm²": {"rev-vdW-DF2": -2.2, "r²SCAN+rVV10": -2.6, "optB88-vdW": -2.6, "BEEF-vdW": -1.5}}, "note": "An added molecule's energy is a small difference between two layers, which magnifies their errors several times."}, "structure_of_one_layer": {"molecules_per_nm²": 3.79, "cell_Å": [[5.089, 0.0, 0.0], [0.0, 5.184, 0.0], [0.0, 0.0, 42.0]], "atoms_Å": ["O 4.04 3.69 1.00 held", "O 1.29 1.03 1.26 held", "Hf 2.81 4.95 1.89 held", "Hf 0.11 2.40 2.10 held", "O 1.55 3.67 2.67 held", "O 3.63 1.30 3.00 held", "O 3.94 3.97 3.57", "O 0.87 1.61 4.01", "Hf 2.47 2.81 4.46", "Hf 4.75 0.22 4.83", "O 1.25 4.19 5.28", "O 3.18 1.31 5.75", "O 3.61 3.85 6.16", "O 0.43 0.96 6.69", "Hf 2.07 4.96 7.10", "Hf 4.31 2.38 7.47", "O 0.86 3.53 7.91", "O 2.76 1.31 8.39", "O 3.19 3.96 8.79", "O -0.00 1.59 9.32", "Hf 1.64 2.75 9.75", "Hf 3.95 0.18 10.13", "O 0.48 4.20 10.56", "O 2.14 0.96 10.89", "O 4.37 1.56 11.92", "C 3.92 2.71 12.14", "O 3.13 3.36 11.32", "C 4.27 3.45 13.40", "C 5.07 2.63 14.40", "C 5.48 3.50 15.57", "F 4.40 4.20 16.05", "F 6.40 4.45 15.15", "C 6.12 2.70 16.75", "F 7.28 2.14 16.28", "F 5.26 1.69 17.08", "C 6.43 3.51 18.05", "F 5.29 4.08 18.52", "F 7.33 4.49 17.75", "C 7.03 2.67 19.24", "F 7.34 3.52 20.24", "F 8.14 2.01 18.86", "F 6.12 1.78 19.69", "H 4.84 4.35 13.09", "H 3.33 3.83 13.84", "H 5.98 2.20 13.94", "H 4.47 1.78 14.78", "H 1.44 0.22 10.88"]}, "run_times": ["rev-vdW-DF2 relaxation of a molecule in VASP, with the learned potential PET-MAD-S choosing the steps, 2 runs (23 atoms): 776 to 960 s each on 32 vCPUs (AMD EPYC).", "single points of a molecule in VASP, in rev-vdW-DF2, optB88-vdW, BEEF-vdW (23 atoms): 309 s on 32 vCPUs (AMD EPYC).", "single points of a molecule in VASP, in r²SCAN+rVV10 (23 atoms): 320 s on 32 vCPUs (AMD EPYC).", "search over packings with the learned potential PET-MAD-S and D3, 14 runs (35 to 71 atoms): 197 to 561 s each on 16 vCPUs (AMD EPYC, Intel Xeon).", "rev-vdW-DF2 relaxation in VASP, with the learned potential PET-MAD-S choosing the steps, 9 runs (24 to 48 atoms): 194 to 868 s each on 16 vCPUs (AMD EPYC, Intel Xeon).", "single points in VASP, in rev-vdW-DF2, optB88-vdW, BEEF-vdW, 3 runs (24 to 48 atoms): 429 to 2,069 s each on 16 vCPUs (AMD EPYC).", "single points in VASP, in r²SCAN+rVV10, 6 runs (24 to 118 atoms): 206 to 2,515 s each on 32 vCPUs (AMD EPYC, Intel Xeon).", "single points in VASP, in rev-vdW-DF2, with spin (47 atoms): 335 s on 16 vCPUs (AMD EPYC).", "search over packings with the learned potential PET-MAD-S and D3, 7 runs (94 to 118 atoms): 722 to 1,217 s each on 32 vCPUs (AMD EPYC, Intel Xeon).", "rev-vdW-DF2 relaxation in VASP, with the learned potential PET-MAD-S choosing the steps, 10 runs (71 to 118 atoms): 353 to 1,815 s each on 32 vCPUs (AMD EPYC, Intel Xeon).", "single points in VASP, in rev-vdW-DF2, optB88-vdW, BEEF-vdW, 3 runs (71 to 118 atoms): 491 to 1,491 s each on 32 vCPUs (AMD EPYC, Intel Xeon).", "single points in VASP, in rev-vdW-DF2, with spin, 2 runs (71 to 118 atoms): 571 to 1,440 s each on 32 vCPUs (AMD EPYC)."]}